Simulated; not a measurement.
{"material": "Fm-3m Ag(100) on F-43m CdSe(100)", "family": "metals on semiconductors and insulators", "design": {"substrate": "CdSe F-43m", "film": "Ag", "fit": 1}, "method": "One abrupt interface between two stoichiometric slabs in vacuum, at 0 K, with the film strained to the substrate. Indices are on the axes of each space group's standard setting. Each crystal was relaxed beforehand in r²SCAN+rVV10 in VASP. The learned potential PET-MAD ranked its faces and endings, and with D3 chose the arrangement, and but for magnetic metals and some other magnets set the film's thinning and inner displacements and each slab's far face, which DFT holds as they are. r²SCAN+rVV10 in our DFT code (PAW, 480 eV, dipole correction) relaxed up to 6 Å on each side of the interface, and the same atoms of each slab alone, for up to three pairs of endings. The values are those of the pair with the highest work of separation less the cost of its two cuts, which is the potential's less what the bare slabs gain in DFT. Band edges are those of the unstrained bulk crystals in HSE06, plus any spin–orbit shift from r²SCAN in VASP, lined up by the atoms' potentials in each slab's middle, and followed to the interface along any field there.", "check_against_measurements": {"summary": "The barriers were compared with published measurements on 249 pairs, whatever face was measured and with a pair's two barriers related by its measured gap, and were 0.45 eV off for electrons and 0.53 for holes (root mean square), with the largest misses on wide gaps. Their differences between two substrates under one metal beat predicting none, though for electrons only narrowly without the gaps of over 5 eV, but those between two metals on one substrate didn't: they were 0.44 eV off against 0.38, though 70% of those measured at 0.2 eV or more had the right sign. The works were compared with those of 62 pairs, mostly from liquid drops on ceramics or glass and then raised by 28% (the median by which the solid metals' calculated surface energies exceed their liquids' measured surface tensions), and were 0.76 J/m² too high on average, most of all on nitrides, SiC and diamond, and their differences were worse than predicting none (1.04 against 0.54 J/m²). The dipole is unchecked. Where two metals' barriers were calculated to differ by 0.65 eV or more, the measured difference was typically a third of that, so a ranking of metals is the calculation's, and may not hold in real contacts. The 25 electron barriers that were calculated at 0.6 eV or less, with 1.5 eV or more for holes, were 0.5 eV too low on average. About a fifth of the library was added after this comparison: most of its magnets, ordered alloys and semimetals, every crystal of over 24 atoms, and those with Pr, Nd or a noble gas. Eleven electron barriers with those metals, seven of them Cr's, were then 0.77 eV off, or 0.43 without Cr on BN, which was 2.2 eV too low. Three more were stopped unfinished.", "properties": {"electron barrier": {"bar": "missed, with an error in a change of substrate of 0.63 eV, against a bar of 0.40 and 1.31 for predicting no change", "least_change_taken_as_resolved": "0.65 eV"}, "hole barrier": {"bar": "missed, with an error in a change of substrate of 0.80 eV, against a bar of 0.40 and 1.71 for predicting no change", "least_change_taken_as_resolved": "0.8 eV"}}, "failed": {"a barrier's change between two metals on one substrate": "an error of 0.44 eV, against a bar of 0.40 and 0.38 for predicting no change", "work of separation": "an error in a change of 1.04 J/m², against a bar of 0.45 and 0.54 for predicting no change"}}, "known_limit": "Against measurements of liquid metals on crystals with a gap, this method's works of separation did worse than predicting no change. They are those of ideal, clean faces, and can be many times the measured ones, above all on diamond, SiC and nitrides. Our DFT code often warns that a k-mesh, which is shifted off Γ, lacks the crystal's symmetry. For 107 bulk crystals with that warning, the HSE06 gaps were within 0.1 eV of VASP's. Its effect on the slabs is untested.", "warnings": ["Nothing tests how far the two crystals would react in time, or whether this interface could be grown. Other faces, endings or oxygen contents can give very different values."], "caution": "Some of these results are doubtful; see the notes after them.", "substrate": {"formula": "CdSe", "space_group": "F-43m", "lattice_lengths_A": [6.111, 6.111, 6.111], "face": "(100)", "cells_in_the_ending": 2, "outer_planes_before_relaxing": "Cd, Se₂ at 1.5 Å", "on_the_relaxed_bare_face": "each element's outermost atom lies at a depth of 0.0 Å for Cd and 0.1 Å for Se", "hse06_gap_eV": 1.39, "r2scan_rvv10_gap_without_spin_orbit_coupling_eV": 1.01, "spin_orbit_coupling_included": true, "bare_ionisation_energy_eV": 5.83, "bare_electron_affinity_eV": 4.44}, "film": {"formula": "Ag", "space_group": "Fm-3m", "lattice_lengths_A": [4.083, 4.083, 4.083], "face": "(100)", "cells_in_the_ending": 1, "outer_planes_before_relaxing": "Ag, Ag at 2.0 Å", "note": "The lattice lengths are the unstrained crystal's, and the bare levels the strained film's.", "bare_work_function_eV": 4.32}, "fit": "9 cells of Ag(100) on 4 of CdSe(100), with [01-1] along [01-1], in 74.7 Å² and 118 atoms; the film is strained by −0.2% and −0.2% in the plane and +0.2% along its normal", "values": {"electron_barrier_eV": -0.0, "hole_barrier_eV": 1.39, "work_of_separation_J_per_m2": 0.86, "shortest_distance_across_A": 2.74, "interface_dipole_eV": -0.11}, "standard_errors": {"electron_barrier_eV": 0.2, "hole_barrier_eV": 0.2, "interface_dipole_eV": 0.2}, "definitions": {"electron_barrier_eV": "The substrate's conduction edge less the Fermi level.", "hole_barrier_eV": "The Fermi level less the substrate's valence edge.", "work_of_separation_J_per_m2": "The energy to part the interface into two relaxed slabs, with the film still strained.", "shortest_distance_across_A": "The shortest distance between an atom of the substrate and one of the film.", "interface_dipole_eV": "How far joining raises the film's levels against the substrate's, from where a common vacuum level puts them.", "standard_errors": "Rough allowances for tied endings, a field in a slab, charge in r²SCAN's bands or a semimetal's gap on the k-mesh. They aren't statistical, and leave out the method's own error."}, "search": ["the learned potential PET-MAD, with D3's dispersion, relaxed 32 placings of 2 pairs of endings, and has a work of separation of 0.91 J/m² for this one", "CdSe(100) is made neutral by a partly filled outer plane, and ends, before relaxing and in 2 cells of its face, in Cd, Se₂ at 1.5 Å"], "other_endings": ["in the same DFT with CdSe ending in Se, Cd₂ at 1.5 Å, which ranks 0.05 J/m² behind: electron barrier 0.50 eV, hole barrier 0.89 eV, dipole −0.48 eV and work of separation 1.10 J/m², with a bare ionisation energy of 5.69 eV for CdSe and Ag–Se nearest across (its joined cell's furthest atom, of Se, moved 0.98 Å; less sure, for a rearranged bare slab)"], "bonding": "shortest distance across 2.74 Å (Ag–Cd, the film's atom first); contacts within 1.17 times their covalent radii and 0.7 Å of both atoms' shortest: Ag–Cd 10.7 per nm² at 2.74–3.01 Å, Ag–Se 8.0 per nm² at 2.85–3.04 Å", "structure": {"cell_A": [[0.0, 8.642, 0.0], [-8.642, 0.0, 0.0], [0.0, 0.0, 48.0]], "symbols": "Cd Se Se Cd Cd Se Se Cd Cd Se Se Cd Cd Se Se Cd Cd Se Se Cd Cd Se Se Cd Cd Se Se Cd Cd Se Se Cd Cd Se Se Cd Cd Se Se Cd Cd Se Se Cd Cd Se Se Cd Cd Se Se Cd Cd Se Se Cd Cd Se Se Cd Cd Se Se Cd Ag Ag Ag Ag Ag Ag Ag Ag Ag Ag Ag Ag Ag Ag Ag Ag Ag Ag Ag Ag Ag Ag Ag Ag Ag Ag Ag Ag Ag Ag Ag Ag Ag Ag Ag Ag Ag Ag Ag Ag Ag Ag Ag Ag Ag Ag Ag Ag Ag Ag Ag Ag Ag Ag", "substrate_atoms": 64, "positions_from_the_learned_potential_A": [[-0.01, 8.64, 6.84], [-6.77, 4.32, 6.96], [-1.88, 4.32, 6.95], [-2.16, 6.48, 8.51], [-2.17, 2.16, 8.51], [-0.0, 2.15, 10.06], [-0.01, 6.5, 10.06], [-4.32, 4.32, 11.58], [-8.64, 4.32, 11.58], [-6.48, 4.32, 13.11], [-2.16, 4.32, 13.11], [-6.48, 2.16, 14.63], [-2.16, 2.16, 14.63], [-0.0, 2.16, 16.16], [0.0, 6.48, 16.16], [-0.0, 0.0, 17.69], [0.0, 4.32, 17.69], [-6.48, 4.32, 19.22], [-2.16, 4.32, 19.22], [-2.16, 6.48, 20.75], [-2.16, 2.16, 20.75], [0.0, 2.16, 22.27], [0.0, 6.48, 22.27], [-0.0, 0.0, 23.8], [0.0, 4.32, 23.8], [-6.49, 4.33, 25.33], [-2.14, 4.39, 25.35], [-6.47, 2.14, 26.81], [-6.47, 6.46, 26.88], [-8.63, 1.54, 28.25], [-8.58, 6.44, 28.51], [-0.57, 3.93, 29.02], [-4.33, 4.31, 6.84], [-2.45, 8.64, 6.96], [-6.21, 8.64, 6.95], [-6.49, 2.16, 8.51], [-6.49, 6.48, 8.51], [-4.33, 6.47, 10.06], [-4.33, 2.17, 10.06], [-8.64, 8.64, 11.58], [-4.32, 8.64, 11.58], [-2.16, 0.0, 13.11], [-6.48, 8.64, 13.11], [-2.16, 6.48, 14.63], [-6.48, 6.48, 14.63], [-4.32, 6.48, 16.16], [-4.32, 2.16, 16.16], [-4.32, 4.32, 17.69], [-4.32, 0.0, 17.69], [-2.16, 0.0, 19.22], [-6.48, 0.0, 19.22], [-6.48, 2.16, 20.75], [-6.48, 6.48, 20.75], [-4.32, 6.48, 22.27], [-4.32, 2.16, 22.27], [-4.32, 4.32, 23.8], [-4.32, 0.0, 23.8], [-2.18, 8.57, 25.35], [-6.47, 8.6, 25.32], [-2.15, 6.48, 27.0], [-2.17, 2.16, 26.72], [-4.37, 6.49, 28.51], [-4.34, 2.72, 28.27], [-3.67, 0.35, 29.05], [-3.58, 6.42, 41.16], [-5.02, 4.97, 39.15], [-3.58, 6.42, 37.1], [-5.02, 4.96, 35.07], [-3.59, 6.38, 33.05], [-4.99, 4.94, 30.87], [-3.58, 0.65, 41.16], [-5.02, 7.85, 39.15], [-3.58, 0.65, 37.1], [-5.02, 7.87, 35.05], [-3.6, 0.66, 32.99], [-5.1, 7.77, 31.06], [-3.58, 3.54, 41.16], [-5.02, 2.09, 39.15], [-3.58, 3.53, 37.1], [-5.03, 2.09, 35.04], [-3.59, 3.52, 33.0], [-5.04, 2.08, 30.92], [-0.7, 6.42, 41.16], [-2.14, 4.97, 39.15], [-0.7, 6.42, 37.1], [-2.13, 4.96, 35.06], [-0.7, 6.45, 33.06], [-2.15, 4.98, 31.06], [-0.7, 0.65, 41.16], [-2.14, 7.85, 39.15], [-0.7, 0.65, 37.1], [-2.15, 7.87, 35.06], [-0.68, 0.67, 33.0], [-2.13, 7.85, 31.05], [-0.7, 3.54, 41.16], [-2.14, 2.09, 39.15], [-0.7, 3.53, 37.1], [-2.14, 2.09, 35.04], [-0.68, 3.53, 32.99], [-2.13, 2.09, 30.93], [-6.46, 6.42, 41.16], [-7.9, 4.97, 39.15], [-6.46, 6.42, 37.1], [-7.9, 4.97, 35.05], [-6.46, 6.43, 33.06], [-7.82, 5.08, 31.09], [-6.46, 0.65, 41.16], [-7.9, 7.85, 39.15], [-6.46, 0.65, 37.1], [-7.9, 7.88, 35.07], [-6.49, 0.67, 32.95], [-7.93, 7.91, 30.87], [-6.46, 3.54, 41.16], [-7.9, 2.09, 39.15], [-6.46, 3.53, 37.1], [-7.89, 2.1, 35.05], [-6.43, 3.54, 32.96], [-7.88, 2.13, 30.9]], "relaxed_positions_A": [[-0.01, 8.64, 6.84], [-6.77, 4.32, 6.96], [-1.88, 4.32, 6.95], [-2.16, 6.48, 8.51], [-2.17, 2.16, 8.51], [-0.0, 2.15, 10.06], [-0.01, 6.5, 10.06], [-4.32, 4.32, 11.58], [-8.64, 4.32, 11.58], [-6.48, 4.32, 13.11], [-2.16, 4.32, 13.11], [-6.48, 2.16, 14.63], [-2.16, 2.16, 14.63], [0.0, 2.16, 16.16], [0.0, 6.48, 16.16], [0.0, 0.0, 17.69], [0.0, 4.32, 17.69], [-6.48, 4.32, 19.22], [-2.16, 4.32, 19.22], [-2.16, 6.48, 20.75], [-2.16, 2.16, 20.75], [0.0, 2.16, 22.27], [0.0, 6.48, 22.27], [0.0, 0.0, 23.8], [0.0, 4.32, 23.8], [-6.49, 4.34, 25.31], [-2.15, 4.38, 25.33], [-6.48, 2.15, 26.8], [-6.48, 6.47, 26.88], [-8.63, 1.58, 28.24], [-8.59, 6.43, 28.5], [-0.68, 3.93, 29.08], [-4.33, 4.31, 6.84], [-2.45, 8.64, 6.96], [-6.21, 8.64, 6.95], [-6.49, 2.16, 8.51], [-6.49, 6.48, 8.51], [-4.33, 6.47, 10.06], [-4.33, 2.17, 10.06], [-8.64, 8.64, 11.58], [-4.32, 8.64, 11.58], [-2.16, 0.0, 13.11], [-6.48, 8.64, 13.11], [-2.16, 6.48, 14.63], [-6.48, 6.48, 14.63], [-4.32, 6.48, 16.16], [-4.32, 2.16, 16.16], [-4.32, 4.32, 17.69], [-4.32, 0.0, 17.69], [-2.16, 0.0, 19.22], [-6.48, 0.0, 19.22], [-6.48, 2.16, 20.75], [-6.48, 6.48, 20.75], [-4.32, 6.48, 22.27], [-4.32, 2.16, 22.27], [-4.32, 4.32, 23.8], [-4.32, 0.0, 23.8], [-2.18, 8.56, 25.33], [-6.47, 8.6, 25.31], [-2.16, 6.47, 26.99], [-2.16, 2.15, 26.71], [-4.37, 6.5, 28.5], [-4.33, 2.69, 28.25], [-3.58, 0.34, 29.09], [-3.58, 6.43, 41.21], [-5.02, 4.98, 39.19], [-3.58, 6.43, 37.14], [-5.03, 4.97, 35.1], [-3.59, 6.4, 33.07], [-4.99, 4.95, 30.92], [-3.58, 0.66, 41.21], [-5.02, 7.86, 39.19], [-3.58, 0.66, 37.14], [-5.02, 7.88, 35.07], [-3.59, 0.67, 33.01], [-5.09, 7.79, 31.08], [-3.58, 3.54, 41.21], [-5.02, 2.1, 39.19], [-3.58, 3.54, 37.14], [-5.03, 2.09, 35.07], [-3.6, 3.53, 33.03], [-5.04, 2.1, 30.95], [-0.7, 6.43, 41.21], [-2.14, 4.98, 39.19], [-0.7, 6.43, 37.14], [-2.13, 4.97, 35.08], [-0.68, 6.45, 33.08], [-2.17, 4.99, 31.12], [-0.7, 0.66, 41.21], [-2.14, 7.86, 39.19], [-0.7, 0.66, 37.14], [-2.15, 7.88, 35.08], [-0.67, 0.68, 33.03], [-2.11, 7.86, 31.11], [-0.7, 3.54, 41.21], [-2.14, 2.1, 39.19], [-0.7, 3.54, 37.14], [-2.14, 2.1, 35.06], [-0.68, 3.54, 33.01], [-2.13, 2.11, 30.98], [-6.46, 6.43, 41.21], [-7.9, 4.98, 39.19], [-6.46, 6.43, 37.14], [-7.9, 4.97, 35.07], [-6.46, 6.43, 33.07], [-7.82, 5.07, 31.1], [-6.46, 0.66, 41.21], [-7.9, 7.86, 39.19], [-6.46, 0.66, 37.14], [-7.89, 7.88, 35.1], [-6.48, 0.67, 32.98], [-7.93, 7.9, 30.92], [-6.46, 3.54, 41.21], [-7.9, 2.1, 39.19], [-6.46, 3.54, 37.14], [-7.88, 2.11, 35.07], [-6.43, 3.54, 32.99], [-7.88, 2.12, 30.94]], "largest_force_eV_per_A": 0.015}, "notes_on_the_results": {"warnings": ["CdSe's bare levels, and so the dipole, are those of its partly filled plane, and may be far from a real surface's. So may the line-up, where the crystals hardly bond.", "The Fermi level has reached r²SCAN's own conduction band, whose carriers hold it back, so the barriers are less sure. The edges are read just behind the relaxed atoms.", "A negative barrier's size isn't reliable, since the edges were corrected after the charge had settled, and the k-mesh misses the band's extremum. It means that there is little or no barrier, and that the other is about the gap.", "Alone, the slab of CdSe has rearranged, moving an atom of Cd by 1.4 Å. Its bare levels are that slab's, and the work is measured against it."]}, "run_times": ["structure search with the learned potential PET-MAD and D3 (118 atoms): 246 s on 16 vCPUs (AMD EPYC).", "r²SCAN+rVV10 potentials and edges of a bulk crystal in our DFT code (2 atoms): 6 s on 16 vCPUs (Intel Xeon).", "HSE06 band edges of a bulk crystal in our DFT code (2 atoms): 11 s on 16 vCPUs (Intel Xeon).", "r²SCAN+rVV10 relaxation of a slab in our DFT code, 5 runs (54 to 118 atoms): 34 to 434 s each on 16 vCPUs (AMD EPYC).", "r²SCAN+rVV10 single point of a slab in our DFT code, 5 runs (54 to 118 atoms): 35 to 549 s each on 16 vCPUs (AMD EPYC, Intel Xeon)."]}